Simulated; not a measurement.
{"material": "amorphous Si₉₁Al₉ oxide", "family": "silicate, aluminate and oxynitride glasses", "design": {"Al": 9, "Mg": 0, "Sr": 0, "La": 0, "Y": 0, "Sc": 0, "Ta": 0, "Ti": 0, "nitrogen": 0}, "nominal_atomic_percent": {"Si": 30.8, "Al": 3.05, "O": 66.16}, "method": "One small cell of this glass, which a learned potential quenched from the melt. r²SCAN in the DFT code relaxed the atoms without spin, in a cell whose volume the potential had set, and HSE06 was run on the result. A gap lies between a cell's highest filled and lowest empty levels at Γ, so tail and defect states count. The formation energy is from the elements' crystals and O₂ and N₂ molecules, with no correction. The quench is many orders of magnitude faster than any real melt's, and the glass has no hydrogen or pores, so a deposited film may be denser or lighter. This composition may crystallise or unmix when it is really melted.", "check_against_measurements": "None of these values has been checked against measurements.", "atoms_in_the_cell": {"Al": 2, "O": 53, "Si": 25}, "shows_crystalline_order": false, "formation_energy_ev_per_atom": -2.935, "r2scan_gap_ev": 5.219, "hse06_gap_ev": 6.346, "relaxation": {"converged": true, "steps": 7, "energy_change_ev": -0.065, "largest_force_left_ev_per_angstrom": 0.027}, "structure_from_the_learned_potential": {"cubic_cell_side_angstrom": 10.661, "positions_angstrom": {"Al": [[3.43, 8.797, 7.305], [0.549, 9.735, 8.266]], "O": [[8.539, 9.837, 5.614], [4.509, 3.265, 10.593], [7.726, 0.834, 7.632], [3.771, 5.091, 8.713], [1.15, 6.182, 4.002], [8.446, 2.408, 9.624], [9.237, 5.369, 4.749], [0.112, 9.048, 9.769], [3.708, 9.233, 5.658], [6.723, 9.836, 1.708], [4.861, 8.68, 8.312], [1.229, 1.555, 3.391], [0.583, 0.781, 8.758], [6.587, 6.584, 8.213], [0.708, 3.215, 5.511], [5.928, 1.351, 9.496], [1.09, 7.952, 1.176], [8.581, 4.962, 8.866], [2.631, 7.301, 7.585], [6.066, 10.301, 5.944], [10.103, 4.134, 0.161], [1.809, 6.27, 9.868], [9.248, 1.303, 3.082], [4.97, 10.386, 3.545], [0.151, 3.709, 2.792], [6.138, 4.08, 8.696], [0.102, 10.162, 4.315], [6.458, 8.185, 10.378], [5.442, 5.719, 10.642], [3.245, 1.204, 9.642], [10.453, 3.309, 8.153], [7.913, 10.511, 10.108], [8.986, 8.618, 0.915], [4.728, 0.855, 1.133], [6.59, 5.574, 4.114], [2.385, 10.109, 7.909], [3.955, 6.181, 3.864], [2.458, 5.794, 1.744], [7.439, 8.965, 7.867], [7.386, 4.758, 6.489], [9.822, 7.815, 4.426], [0.021, 9.047, 6.769], [5.765, 8.038, 4.563], [0.165, 10.355, 1.648], [9.743, 5.936, 2.285], [2.207, 2.322, 7.474], [8.354, 3.574, 1.969], [6.675, 1.627, 2.684], [7.804, 3.192, 4.454], [1.577, 4.939, 7.414], [2.52, 3.967, 3.728], [5.768, 7.137, 2.134], [3.734, 7.688, 0.455]], "Si": [[10.598, 9.023, 0.692], [2.237, 6.948, 0.618], [2.528, 5.561, 3.358], [6.298, 8.104, 8.576], [1.152, 3.092, 3.922], [1.044, 3.437, 7.116], [2.424, 5.94, 8.375], [10.176, 6.349, 3.84], [7.62, 9.336, 0.489], [4.605, 1.651, 10.384], [9.767, 4.372, 1.746], [9.447, 3.675, 9.378], [5.089, 9.495, 4.912], [7.515, 1.164, 9.213], [9.996, 9.168, 5.329], [0.015, 0.498, 3.067], [7.748, 4.752, 4.926], [2.146, 1.024, 8.471], [5.267, 7.166, 0.623], [7.452, 10.164, 6.739], [5.757, 0.361, 2.291], [4.922, 4.519, 9.663], [7.209, 5.099, 8.038], [8.041, 2.395, 3.058], [5.499, 6.701, 3.694]]}}, "structure_relaxed_by_dft": {"cubic_cell_side_angstrom": 10.661, "positions_angstrom": {"Al": [[3.404, 8.797, 7.288], [0.555, 9.743, 8.282]], "O": [[8.52, 9.803, 5.592], [4.496, 3.274, 10.536], [7.756, 0.818, 7.625], [3.772, 5.175, 8.721], [1.159, 6.154, 4.008], [8.457, 2.386, 9.636], [9.237, 5.365, 4.714], [0.125, 9.034, 9.784], [3.707, 9.222, 5.638], [6.71, 9.854, 1.696], [4.844, 8.615, 8.286], [1.234, 1.56, 3.4], [0.594, 0.773, 8.82], [6.625, 6.578, 8.23], [0.733, 3.228, 5.52], [5.947, 1.342, 9.498], [1.082, 7.955, 1.212], [8.58, 4.928, 8.881], [2.547, 7.337, 7.595], [6.052, 10.292, 5.952], [10.124, 4.12, 0.166], [1.759, 6.286, 9.875], [9.259, 1.323, 3.103], [4.975, 10.405, 3.546], [0.133, 3.731, 2.838], [6.119, 4.087, 8.653], [0.1, 10.174, 4.336], [6.441, 8.187, 10.374], [5.465, 5.706, 10.637], [3.274, 1.168, 9.63], [10.458, 3.3, 8.159], [7.934, 10.492, 10.095], [8.98, 8.619, 0.93], [4.734, 0.901, 1.141], [6.586, 5.58, 4.114], [2.371, 10.12, 7.897], [3.95, 6.179, 3.846], [2.442, 5.779, 1.737], [7.43, 8.964, 7.861], [7.413, 4.784, 6.481], [9.855, 7.81, 4.421], [0.009, 9.061, 6.784], [5.757, 8.045, 4.539], [0.146, 10.359, 1.66], [9.778, 5.948, 2.263], [2.207, 2.328, 7.505], [8.367, 3.589, 1.978], [6.696, 1.632, 2.683], [7.792, 3.191, 4.464], [1.57, 4.945, 7.434], [2.534, 3.95, 3.716], [5.753, 7.126, 2.123], [3.719, 7.657, 0.443]], "Si": [[10.599, 9.028, 0.702], [2.209, 6.941, 0.624], [2.529, 5.541, 3.348], [6.291, 8.093, 8.565], [1.159, 3.094, 3.93], [1.058, 3.441, 7.128], [2.393, 5.973, 8.384], [10.198, 6.344, 3.832], [7.61, 9.331, 0.487], [4.616, 1.661, 10.371], [9.779, 4.376, 1.751], [9.458, 3.652, 9.387], [5.085, 9.498, 4.903], [7.528, 1.144, 9.202], [9.998, 9.163, 5.332], [0.018, 0.507, 3.082], [7.752, 4.753, 4.913], [2.14, 1.021, 8.482], [5.248, 7.149, 0.615], [7.45, 10.153, 6.73], [5.758, 0.385, 2.291], [4.918, 4.542, 9.633], [7.222, 5.091, 8.033], [8.055, 2.41, 3.065], [5.493, 6.701, 3.689]]}}, "run_times": ["a learned potential's quench at 7 K/ps in LAMMPS, 4 melts to a run, 4 runs (399 atoms): 4,664 to 4,753 s each on 4 vCPUs (AMD EPYC).", "a learned potential's quench of 6 small cells in LAMMPS (80 atoms): 244 s on 4 vCPUs (AMD EPYC).", "r²SCAN relaxation, 6 runs (80 to 82 atoms): 20 to 65 s each on 16 vCPUs (AMD EPYC, Intel Xeon).", "r²SCAN single point, 6 runs (80 to 82 atoms): 7 to 20 s each on 16 vCPUs (AMD EPYC, Intel Xeon).", "HSE06 single point, 6 runs (80 to 82 atoms): 13 to 41 s each on 16 vCPUs (AMD EPYC, Intel Xeon)."]}